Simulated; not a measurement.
{"formula": "LaYSi", "space_group": "I4/mmm", "property": "Bader charges", "method": {"name": "r²SCAN, with Bader's analysis of the density", "program": "our DFT code", "known_error": "In our tests on over 100 crystals, our DFT code's and VASP's mean charges of an element differed by 0.01 e in the median, and by about 0.3 e at most, in perchlorates, where our DFT code's match a calculation with all the electrons."}, "notes": ["A Bader charge is not an oxidation state: in a salt it's usually smaller, and in an alloy it also counts how the atoms share the space.", "Our own script averages the atoms' charges, and gives any maximum of the density on a bond between two like atoms of a non-metal or metalloid to those atoms.", "Electrons between the atoms, as in an electride, count as an atom's unless the density has a maximum there.", "The remaining notes are on the crystal's structure and ground state.", "r²SCAN can give a metal moments that are too large, or that the real one lacks, and can choose the wrong order."], "structure": {"cell": {"a": 4.522, "c": 16.634}, "sites": [["La", "4e", 0, 0, 0.1812], ["Y", "4c", 0, 0.5, 0], ["Si", "4e", 0, 0, 0.3754]], "relaxed_in": "r²SCAN", "starting_structure": "a guess, made by putting other elements into another crystal's structure, and relaxing or resizing it with learned potentials"}, "values": {"mean_charges_e": {"La": 1.24, "Y": 0.97, "Si": -2.21}, "mean_basin_volumes_Å3": {"La": 27.5, "Y": 21.0, "Si": 36.5}}, "ground_state": {"method": "r²SCAN", "program": "our DFT code", "energy_above_hull_meV_per_atom": 35, "magnetic_order": "ferromagnetic"}, "run_times": {"this_property": ["Our DFT code, r²SCAN single point with Bader charges (6 atoms, 512 k-points, spin-polarised): 35 s on 4 vCPUs (AMD EPYC)."]}}